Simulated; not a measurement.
{"formula": "Y2MoO4(SeO3)2", "space_group": "P-1", "property": "orbital make-up of the electronic states", "method": {"name": "r²SCAN, with Löwdin's projections of the states", "program": "our DFT code", "known_error": "In our tests on 61 crystals, our DFT code and VASP agreed within 0.05 eV on a centre and 1 point on a share nine times in ten, but another choice of orbitals often changes a share by 10 to 60% of itself, and typically moves a centre by 0.1 eV, or by 0.3 for an early metal's d and 0.7 for a metal's p."}, "notes": ["Our DFT code projects the states on free atoms' orbitals, made orthogonal by Löwdin's method, and our own script averages over energy, so counts and shares are approximate.", "A shell's centre is the mean energy of the middle 80% of its filled states, over all its element's atoms, and its marks are the means around their 10% and 90% points. Its count includes its share of the bonds, so a formally empty shell has one too.", "What a shell has below the lowest energy that is counted, as in the 2s bands of N, O and F, is left out, so its count can be short.", "Energies are from the valence-band top, and states are counted down to −12 eV. A shell may have gaps between its marks, so its centre is a mean and needn't be a level. Weight in a distant band can pull a mark far out, and the centre too.", "The shares of the highest filled and the lowest empty state are means over any states that are degenerate with them. Those within 0.3 eV can differ, since a flatter band nearby can outweigh that state.", "The rest of the states lies in shells that aren't named, such as most elements' outer s, or in no orbital, as between the atoms. Most metals' empty p shells aren't projected on, so their neighbours' counts and shares take in part of that weight.", "The d shell of Y is wide enough to take in part of the neighbours' states, so its weight in the filled states can be too high.", "These states are calculated without spin–orbit coupling, which would split Se 4p.", "The remaining notes are on the crystal's structure and ground state.", "In a wide-gap oxide of Ti, V, Nb, Ta, Mo or W, the gap in r²SCAN is typically 0 to 15% below the measured edge of absorption, by our tests."], "values": {"filled_shells": {"Y 4d": {"electrons_per_atom": 1.1, "centre_eV": -3.53, "lower_mark_eV": -6.3, "upper_mark_eV": -1.4}, "Mo 4d": {"electrons_per_atom": 3.4, "centre_eV": -4.41, "lower_mark_eV": -5.3, "upper_mark_eV": -3.2}, "Se 4p": {"electrons_per_atom": 2.1, "centre_eV": -4.93, "lower_mark_eV": -6.3, "upper_mark_eV": -1.2}, "O 2p": {"electrons_per_atom": 4.8, "centre_eV": -2.75, "lower_mark_eV": -5.6, "upper_mark_eV": -0.9}}, "shares_within_0.3_eV_of_the_valence_band_top_percent": {"O 2p": 71, "Se 4p": 12, "Y 4d": 2, "the rest": 14}, "shares_within_0.3_eV_of_the_conduction_band_bottom_percent": {"Mo 4d": 55, "O 2p": 32, "Y 4d": 7, "Se 4p": 1, "the rest": 5}, "shares_of_the_highest_filled_state_percent": {"O 2p": 74, "Se 4p": 13, "Y 4d": 1, "the rest": 12}, "shares_of_the_lowest_empty_state_percent": {"Mo 4d": 54, "O 2p": 28, "Y 4d": 11, "Se 4p": 2, "the rest": 5}}, "structure": {"cell": {"a": 5.29, "b": 6.729, "c": 12.158, "alpha": 86.07, "beta": 83.93, "gamma": 69.92}, "sites": [["Y", "2i", 0.0881, 0.3871, 0.3525], ["Y", "2i", 0.167, 0.1962, 0.0474], ["Mo", "2i", 0.3647, 0.7759, 0.4369], ["Se", "2i", 0.2578, 0.9229, 0.7743], ["Se", "2i", 0.4, 0.6044, 0.1319], ["O", "2i", 0.1145, 0.727, 0.7803], ["O", "2i", 0.1298, 0.9965, 0.9053], ["O", "2i", 0.1442, 0.622, 0.4717], ["O", "2i", 0.1699, 0.0298, 0.391], ["O", "2i", 0.177, 0.5601, 0.0463], ["O", "2i", 0.1881, 0.6681, 0.2482], ["O", "2i", 0.3442, 0.3442, 0.6519], ["O", "2i", 0.4124, 0.2198, 0.2014], ["O", "2i", 0.4441, 0.8381, 0.0793], ["O", "2i", 0.4834, 0.7855, 0.5657]], "relaxed_in": "r²SCAN", "starting_structure": "a guess, made by putting other elements into another crystal's structure, and relaxing or resizing it with learned potentials"}, "ground_state": {"method": "r²SCAN", "program": "our DFT code", "energy_above_hull_meV_per_atom": 0, "magnetic_order": "none"}, "run_times": {"this_property": ["Our DFT code, r²SCAN single point with density of states (30 atoms, 60 k-points, 495-point k-mesh for the density of states): 2.0 min on 16 vCPUs (AMD EPYC)."]}}